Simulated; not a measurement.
{"formula": "Au4InP10", "space_group": "R3m", "property": "orbital make-up of the electronic states", "method": {"name": "r²SCAN, with Löwdin's projections of the states", "program": "our DFT code", "known_error": "In our tests on 61 crystals, our DFT code and VASP agreed within 0.05 eV on a centre and 1 point on a share nine times in ten, but another choice of orbitals often changes a share by 10 to 60% of itself, and typically moves a centre by 0.1 eV, or by 0.3 for an early metal's d and 0.7 for a metal's p."}, "notes": ["Our DFT code projects the states on free atoms' orbitals, made orthogonal by Löwdin's method, and our own script averages over energy, so counts and shares are approximate.", "A shell's centre is the mean energy of the middle 80% of its filled states, over all its element's atoms, and its marks are the means around their 10% and 90% points. Its count includes its share of the bonds, so a formally empty shell has one too.", "Energies are from the Fermi level, and states are counted down to −12 eV, or −17 for In 5s, In 5p and P 3p. A shell may have gaps between its marks, so its centre is a mean and needn't be a level. Weight in a distant band can pull a mark far out, and the centre too.", "Densities of states are of both spins, and are converged to about 5%, except beside narrow peaks and in dips. Those at the Fermi level are averaged over about 0.1 eV, so beside a steep edge they take in its tail.", "The rest of the states lies in shells that aren't named, such as most elements' outer s, or in no orbital, as between the atoms. Most metals' empty p shells aren't projected on, so their neighbours' counts and shares take in part of that weight.", "These states are calculated without spin–orbit coupling, which would split Au 5d and In 5p."], "values": {"filled_shells": {"Au 5d": {"electrons_per_atom": 9.6, "centre_eV": -4.53, "lower_mark_eV": -6.1, "upper_mark_eV": -2.4}, "In 5s": {"electrons_per_atom": 1.2, "centre_eV": -5.79, "lower_mark_eV": -9.5, "upper_mark_eV": -1.7}, "In 5p": {"electrons_per_atom": 2.0, "centre_eV": -3.94, "lower_mark_eV": null, "upper_mark_eV": -0.8}, "P 3p": {"electrons_per_atom": 3.5, "centre_eV": -4.52, "lower_mark_eV": -9.7, "upper_mark_eV": -0.9}}, "states_at_the_fermi_level_per_eV_per_atom": 0.32, "mean_states_per_eV_per_atom_in_ranges_from_the_fermi_level": {"−1.5 to 0 eV": 0.47, "−0.3 to 0 eV": 0.36, "0 to 0.3 eV": 0.15, "0 to 1.5 eV": 0.056}, "shares_at_the_fermi_level_percent": {"P 3p": 56, "Au 5d": 26, "In 5p": 3, "In 5s": 2, "the rest": 13}, "states_at_the_fermi_level_per_eV_per_atom_of_its_element": {"Au 5d": 0.31, "In 5s": 0.086, "In 5p": 0.15, "P 3p": 0.27}}, "structure": {"cell": {"a": 7.376, "c": 18.516}, "sites": [["Au", "3a", 0, 0, 0], ["Au", "9b", 0.1306, 0.8694, 0.4648], ["In", "3a", 0, 0, 0.5873], ["P", "3a", 0, 0, 0.1287], ["P", "9b", 0.158, 0.842, 0.3304], ["P", "9b", 0.1702, 0.8298, 0.8338], ["P", "9b", 0.1741, 0.8259, 0.9531]], "relaxed_in": "r²SCAN", "starting_structure": "a guess, made by putting other elements into another crystal's structure, and relaxing or resizing it with learned potentials"}, "ground_state": {"method": "r²SCAN", "program": "our DFT code", "energy_above_hull_meV_per_atom": 18, "magnetic_order": "none"}, "notes_on_the_results": {"notes": ["Part of In 5p lies far down, among the s bands, which pull its lower mark down to −11.3 eV, so that isn't given as a value.", "Within 1.5 eV of the Fermi level the density of states, per eV and atom and averaged over about 0.1 eV, is highest (0.57) at −0.50 eV. It stays above half of that from −2.78 to +0.03 eV, which reaches beyond those 1.5 eV. Unaveraged, it is under 0.002, as in a gap or a very light band, from about +0.99 to +1.19 eV."]}, "run_times": {"this_property": ["Our DFT code, r²SCAN single point with density of states (15 atoms, 6×6×6 k-mesh, 11×11×11 k-mesh for the density of states): 55 s on 16 vCPUs (AMD EPYC)."]}}